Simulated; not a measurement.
{"material": "Fm-3m Ag(100) on R-3 Ba₂BiSbO₆(11-20)", "family": "metals on semiconductors and insulators", "design": {"substrate": "Ba2BiSbO6", "film": "Ag", "fit": 1}, "method": "One abrupt interface between two stoichiometric slabs in vacuum, at 0 K, with the film strained to the substrate. Indices are on the axes of each space group's standard setting. Each crystal was relaxed beforehand in r²SCAN+rVV10 in VASP. The learned potential PET-MAD ranked its faces and endings, and with D3 chose the arrangement, and but for magnetic metals and some other magnets set the film's thinning and inner displacements and each slab's far face, which DFT holds as they are. r²SCAN+rVV10 in our DFT code (PAW, 480 eV, dipole correction) relaxed up to 6 Å on each side of the interface, and the same atoms of each slab alone, for up to three pairs of endings. The values are those of the pair with the highest work of separation less the cost of its two cuts, which is the potential's less what the bare slabs gain in DFT. Band edges are those of the unstrained bulk crystals in HSE06, plus any spin–orbit shift from r²SCAN in VASP, lined up by the atoms' potentials in each slab's middle, and followed to the interface along any field there.", "check_against_measurements": {"summary": "The barriers were compared with published measurements on 249 pairs, whatever face was measured and with a pair's two barriers related by its measured gap, and were 0.45 eV off for electrons and 0.53 for holes (root mean square), with the largest misses on wide gaps. Their differences between two substrates under one metal beat predicting none, though for electrons only narrowly without the gaps of over 5 eV, but those between two metals on one substrate didn't: they were 0.44 eV off against 0.38, though 70% of those measured at 0.2 eV or more had the right sign. The works were compared with those of 62 pairs, mostly from liquid drops on ceramics or glass and then raised by 28% (the median by which the solid metals' calculated surface energies exceed their liquids' measured surface tensions), and were 0.76 J/m² too high on average, most of all on nitrides, SiC and diamond, and their differences were worse than predicting none (1.04 against 0.54 J/m²). The dipole is unchecked. Where two metals' barriers were calculated to differ by 0.65 eV or more, the measured difference was typically a third of that, so a ranking of metals is the calculation's, and may not hold in real contacts. The 25 electron barriers that were calculated at 0.6 eV or less, with 1.5 eV or more for holes, were 0.5 eV too low on average. About a fifth of the library was added after this comparison: most of its magnets, ordered alloys and semimetals, every crystal of over 24 atoms, and those with Pr, Nd or a noble gas. Eleven electron barriers with those metals, seven of them Cr's, were then 0.77 eV off, or 0.43 without Cr on BN, which was 2.2 eV too low. Three more were stopped unfinished.", "properties": {"electron barrier": {"bar": "missed, with an error in a change of substrate of 0.63 eV, against a bar of 0.40 and 1.31 for predicting no change", "least_change_taken_as_resolved": "0.65 eV"}, "hole barrier": {"bar": "missed, with an error in a change of substrate of 0.80 eV, against a bar of 0.40 and 1.71 for predicting no change", "least_change_taken_as_resolved": "0.8 eV"}}, "failed": {"a barrier's change between two metals on one substrate": "an error of 0.44 eV, against a bar of 0.40 and 0.38 for predicting no change", "work of separation": "an error in a change of 1.04 J/m², against a bar of 0.45 and 0.54 for predicting no change"}}, "warnings": ["Nothing tests how far the two crystals would react in time, or whether this interface could be grown. Other faces, endings or oxygen contents can give very different values."], "caution": "Some of these results are doubtful; see the notes after them.", "substrate": {"formula": "Ba2BiSbO6", "space_group": "R-3", "lattice_lengths_A": [6.066, 6.066, 14.669], "face": "(11-20)", "cells_in_the_ending": 1, "outer_planes_before_relaxing": "O₂, Ba₂BiSbO at 1.4 Å, O at 1.8 Å, O₃ at 2.9 Å (the cut goes through a plane of O₄, and leaves it partly filled, with O₂)", "on_the_relaxed_bare_face": "each element's outermost atom lies at a depth of 0.0 Å for O, 0.9 Å for Bi, 1.0 Å for Ba and 1.3 Å for Sb", "hse06_gap_eV": 2.7, "r2scan_rvv10_gap_without_spin_orbit_coupling_eV": 2.34, "spin_orbit_coupling_included": true, "bare_ionisation_energy_eV": 5.67, "bare_electron_affinity_eV": 2.97}, "film": {"formula": "Ag", "space_group": "Fm-3m", "lattice_lengths_A": [4.083, 4.083, 4.083], "face": "(100)", "cells_in_the_ending": 1, "outer_planes_before_relaxing": "Ag, Ag at 2.0 Å", "note": "The lattice lengths are the unstrained crystal's, and the bare levels the strained film's.", "bare_work_function_eV": 4.25}, "fit": "6 cells of Ag(100) on 1 of Ba₂BiSbO₆(11-20), with [011] along [1-10-1], in 51.4 Å² and 96 atoms; the film is strained by +4.2% and −1.4% in the plane and −1.8% along its normal", "values": {"electron_barrier_eV": 1.38, "hole_barrier_eV": 1.32, "work_of_separation_J_per_m2": 0.84, "shortest_distance_across_A": 2.26, "interface_dipole_eV": -0.09}, "standard_errors": {}, "definitions": {"electron_barrier_eV": "The substrate's conduction edge less the Fermi level.", "hole_barrier_eV": "The Fermi level less the substrate's valence edge.", "work_of_separation_J_per_m2": "The energy to part the interface into two relaxed slabs, with the film still strained.", "shortest_distance_across_A": "The shortest distance between an atom of the substrate and one of the film.", "interface_dipole_eV": "How far joining raises the film's levels against the substrate's, from where a common vacuum level puts them."}, "search": ["the learned potential PET-MAD, with D3's dispersion, relaxed 32 placings of 2 pairs of endings, and has a work of separation of 0.92 J/m² for this one", "Ba₂BiSbO₆ ends, before relaxing and in one cell of its face, in O₂, Ba₂BiSbO at 1.4 Å, O at 1.8 Å, O₃ at 2.9 Å (the cut goes through a plane of O₄, and leaves it partly filled, with O₂)"], "other_endings": ["in the same DFT with Ba₂BiSbO₆ ending in O₂, Ba₂BiSbO at 1.7 Å, O at 2.1 Å (the cut goes through a plane of O₃, and leaves it partly filled, with O₂), which ranks 0.05 J/m² behind: electron barrier 1.34 eV, hole barrier 1.36 eV, dipole −0.15 eV and work of separation 0.86 J/m², with a bare ionisation energy of 5.76 eV for Ba₂BiSbO₆ and Ag–O nearest across (its joined cell's furthest atom, of O, moved 0.93 Å)"], "bonding": "shortest distance across 2.26 Å (Ag–O, the film's atom first); contacts within 1.17 times their covalent radii and 0.7 Å of both atoms' shortest: Ag–O 5.8 per nm² at 2.26–2.40 Å, Ag–Sb 1.9 per nm² at 3.04 Å, Ag–Ba 1.9 per nm² at 3.71 Å", "structure": {"cell_A": [[6.014, 0.0, 0.0], [-0.103, 8.542, 0.0], [0.0, 0.0, 43.2]], "symbols": "O O O Ba Ba Bi Sb O O O O O O Ba Ba Bi Sb O O O O O O Ba Ba Bi Sb O O O O O O Ba Ba Bi Sb O O O O O O Ba Ba Bi Sb O O O O O O Ba Ba Bi Sb O O O Ag Ag Ag Ag Ag Ag Ag Ag Ag Ag Ag Ag Ag Ag Ag Ag Ag Ag Ag Ag Ag Ag Ag Ag Ag Ag Ag Ag Ag Ag Ag Ag Ag Ag Ag Ag", "substrate_atoms": 60, "positions_from_the_learned_potential_A": [[0.68, 4.3, 7.08], [4.24, 8.51, 7.12], [2.74, 2.01, 8.26], [5.66, 2.16, 8.05], [5.61, 6.39, 8.13], [2.51, 4.29, 7.95], [2.9, 0.02, 8.35], [2.64, 6.57, 8.41], [1.03, 0.05, 8.93], [4.7, 4.13, 9.66], [3.91, 0.08, 10.01], [1.59, 4.22, 9.93], [5.94, 6.3, 10.94], [2.89, 6.33, 11.19], [2.98, 2.3, 11.17], [5.97, 0.0, 11.18], [5.95, 4.3, 11.13], [0.01, 2.33, 11.4], [4.42, 4.46, 12.41], [1.65, 8.32, 12.66], [1.21, 4.49, 12.7], [4.45, 8.35, 12.95], [3.0, 1.98, 13.91], [5.98, 2.13, 14.2], [-0.07, 6.41, 14.2], [2.96, 4.27, 14.2], [3.01, 0.0, 14.2], [2.91, 6.56, 14.48], [1.46, 0.19, 15.45], [4.71, 4.05, 15.69], [4.26, 0.22, 15.73], [1.5, 4.08, 15.98], [-0.06, 6.25, 16.94], [2.92, 6.4, 17.23], [2.99, 2.14, 17.23], [6.01, 0.0, 17.23], [5.96, 4.27, 17.23], [5.97, 2.29, 17.52], [4.42, 4.46, 18.48], [1.65, 8.32, 18.72], [1.21, 4.49, 18.77], [4.45, 8.35, 19.01], [2.92, 1.95, 20.05], [5.97, 2.1, 20.28], [5.93, 6.39, 20.27], [2.95, 4.27, 20.26], [2.9, 8.52, 20.26], [2.9, 6.54, 20.47], [1.35, 0.09, 21.51], [4.81, 4.03, 21.76], [4.25, 0.16, 21.78], [1.57, 4.22, 22.1], [5.81, 6.31, 22.96], [3.01, 6.36, 23.14], [3.02, 2.14, 23.11], [0.07, 8.52, 23.39], [-0.05, 4.29, 23.4], [0.18, 2.26, 23.57], [4.16, 4.21, 24.41], [2.02, 8.44, 24.38], [2.48, 1.14, 36.12], [0.96, 2.56, 34.16], [2.49, 1.14, 32.15], [0.97, 2.55, 30.17], [2.48, 1.17, 28.14], [0.94, 2.5, 26.07], [2.41, 6.83, 36.12], [0.89, 8.25, 34.16], [2.42, 6.83, 32.15], [0.9, 8.26, 30.13], [2.41, 6.8, 28.15], [0.83, 8.16, 26.29], [2.45, 3.98, 36.12], [0.93, 5.41, 34.16], [2.45, 3.99, 32.15], [0.94, 5.42, 30.17], [2.42, 3.98, 28.13], [0.95, 5.3, 26.01], [5.49, 1.14, 36.12], [3.97, 2.56, 34.16], [5.49, 1.14, 32.15], [3.97, 2.56, 30.15], [5.48, 1.14, 28.14], [4.02, 2.62, 26.22], [5.42, 6.83, 36.12], [3.9, 8.25, 34.16], [5.42, 6.83, 32.15], [3.89, 8.26, 30.16], [5.41, 6.83, 28.17], [3.86, 8.33, 26.14], [5.45, 3.98, 36.12], [3.94, 5.41, 34.16], [5.46, 3.99, 32.15], [3.94, 5.4, 30.14], [5.52, 3.99, 28.19], [3.98, 5.49, 26.25]], "relaxed_positions_A": [[0.68, 4.3, 7.08], [4.24, 8.51, 7.12], [2.74, 2.01, 8.26], [5.66, 2.16, 8.05], [5.61, 6.39, 8.13], [2.51, 4.29, 7.95], [2.9, 0.02, 8.35], [2.64, 6.57, 8.41], [1.03, 0.05, 8.93], [4.7, 4.13, 9.66], [3.91, 0.08, 10.01], [1.59, 4.22, 9.93], [5.94, 6.3, 10.94], [2.89, 6.33, 11.19], [2.98, 2.3, 11.17], [5.97, 0.0, 11.18], [5.95, 4.3, 11.13], [0.01, 2.33, 11.4], [4.42, 4.46, 12.41], [1.65, 8.32, 12.66], [1.21, 4.49, 12.7], [4.45, 8.35, 12.95], [3.0, 1.98, 13.91], [5.98, 2.13, 14.2], [-0.07, 6.41, 14.2], [2.96, 4.27, 14.2], [3.01, 0.0, 14.2], [2.91, 6.56, 14.48], [1.46, 0.19, 15.45], [4.71, 4.05, 15.69], [4.26, 0.22, 15.73], [1.5, 4.08, 15.98], [-0.06, 6.25, 16.94], [2.92, 6.4, 17.23], [2.99, 2.14, 17.23], [6.01, 0.0, 17.23], [5.96, 4.27, 17.23], [5.97, 2.29, 17.52], [4.42, 4.46, 18.48], [1.65, 8.32, 18.72], [1.21, 4.49, 18.77], [4.45, 8.35, 19.01], [2.92, 1.94, 20.07], [5.97, 2.08, 20.29], [5.93, 6.4, 20.28], [2.95, 4.27, 20.24], [2.9, 8.5, 20.26], [2.9, 6.52, 20.45], [1.36, 0.06, 21.52], [4.8, 4.06, 21.72], [4.25, 0.13, 21.77], [1.58, 4.25, 22.09], [5.86, 6.29, 22.99], [3.01, 6.36, 23.14], [3.02, 2.13, 23.1], [0.07, 8.51, 23.4], [-0.05, 4.27, 23.35], [0.2, 2.25, 23.43], [4.2, 4.19, 24.41], [2.0, 8.44, 24.35], [2.49, 1.14, 36.13], [0.97, 2.56, 34.17], [2.49, 1.14, 32.16], [0.97, 2.56, 30.17], [2.49, 1.18, 28.14], [0.94, 2.52, 26.06], [2.42, 6.84, 36.13], [0.9, 8.26, 34.17], [2.43, 6.84, 32.16], [0.91, 8.26, 30.14], [2.43, 6.8, 28.16], [0.88, 8.18, 26.31], [2.46, 3.99, 36.13], [0.94, 5.41, 34.17], [2.46, 3.99, 32.16], [0.94, 5.42, 30.17], [2.42, 3.98, 28.13], [0.94, 5.31, 26.03], [5.5, 1.14, 36.13], [3.98, 2.56, 34.17], [5.5, 1.14, 32.16], [3.98, 2.57, 30.15], [5.5, 1.16, 28.14], [4.02, 2.62, 26.21], [5.43, 6.84, 36.13], [3.91, 8.26, 34.17], [5.43, 6.84, 32.16], [3.9, 8.27, 30.17], [5.43, 6.83, 28.17], [3.91, 8.32, 26.16], [5.46, 3.99, 36.13], [3.94, 5.41, 34.17], [5.47, 3.99, 32.16], [3.94, 5.41, 30.15], [5.51, 3.99, 28.18], [3.98, 5.48, 26.25]], "largest_force_eV_per_A": 0.049}, "notes_on_the_results": {"known_limit": "Against measurements of liquid metals on crystals with a gap, this method's works of separation did worse than predicting no change. They are those of ideal, clean faces, and can be many times the measured ones, above all on diamond, SiC and nitrides. Ba₂BiSbO₆'s gap here, which adds spin–orbit shifts from r²SCAN in VASP to HSE06's edges at a set of k-points, is probably wider than HSE06's own. ", "warnings": ["Ba₂BiSbO₆'s bare levels, and so the dipole, are those of its partly filled plane, and may be far from a real surface's. So may the line-up, where the crystals hardly bond."]}, "run_times": ["structure search with the learned potential PET-MAD and D3 (96 atoms): 170 s on 16 vCPUs (Intel Xeon).", "r²SCAN+rVV10 potentials and edges of a bulk crystal in our DFT code (10 atoms): 5 s on 16 vCPUs (AMD EPYC).", "HSE06 band edges of a bulk crystal in our DFT code (10 atoms): 11 s on 16 vCPUs (Intel Xeon).", "r²SCAN+rVV10 relaxation of a slab in our DFT code, 5 runs (36 to 96 atoms): 20 to 625 s each on 16 vCPUs (AMD EPYC, Intel Xeon).", "r²SCAN+rVV10 single point of a slab in our DFT code, 5 runs (36 to 96 atoms): 36 to 233 s each on 16 vCPUs (AMD EPYC)."]}